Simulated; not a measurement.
{"formula": "LaPt4Zn", "space_group": "Cmmm", "property": "Bader charges", "method": {"name": "r²SCAN, with Bader's analysis of the density", "program": "our DFT code", "known_error": "In our tests on over 100 crystals, our DFT code's and VASP's mean charges of an element differed by 0.01 e in the median, and by about 0.3 e at most, in perchlorates, where our DFT code's match a calculation with all the electrons."}, "notes": ["A Bader charge is not an oxidation state: in a salt it's usually smaller, and in an alloy it also counts how the atoms share the space.", "Our own script averages the atoms' charges, and gives any maximum of the density on a bond between two like atoms of a non-metal or metalloid to those atoms.", "Electrons between the atoms, as in an electride, count as an atom's unless the density has a maximum there.", "The values leave out spin–orbit coupling."], "caution": "The crystal's structure or ground state is in some doubt; see the notes after the results.", "structure": {"cell": {"a": 5.534, "b": 8.949, "c": 4.432}, "sites": [["La", "2a", 0, 0, 0], ["Pt", "4f", 0.25, 0.25, 0.5], ["Pt", "4i", 0, 0.3345, 0], ["Zn", "2c", 0.5, 0, 0.5]], "relaxed_in": "r²SCAN", "starting_structure": "a guess, made by putting other elements into another crystal's structure, and relaxing or resizing it with learned potentials"}, "values": {"mean_charges_e": {"La": 1.74, "Pt": -0.58, "Zn": 0.56}, "mean_basin_volumes_Å3": {"La": 20.0, "Pt": 19.5, "Zn": 11.6}}, "ground_state": {"method": "r²SCAN", "program": "our DFT code", "energy_above_hull_meV_per_atom": 0, "magnetic_order": "none"}, "notes_on_the_results": {"notes": ["The remaining notes are on the crystal's structure and ground state.", "Learned potentials relaxed some other structures of this formula and put them higher, and DFT didn't calculate them, so one may still be lower."]}, "run_times": {"this_property": ["Our DFT code, r²SCAN single point with Bader charges (6 atoms, 768 k-points): 22 s on 4 vCPUs (AMD EPYC)."]}}